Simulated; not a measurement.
{"material": "F-43m ZnTe(110) on Pnma BaCu₂Se₂(001)", "family": "junctions of semiconductors and insulators", "design": {"substrate": "BaCu2Se2", "film": "ZnTe", "fit": 1}, "method": "One abrupt interface between two stoichiometric slabs in vacuum, at 0 K, with the film strained to the substrate. Indices are on the axes of each space group's standard setting. Each crystal was relaxed beforehand in r²SCAN+rVV10 in VASP. The learned potential PET-MAD ranked its faces and endings, and with D3 chose the arrangement, and but for magnetic metals and some other magnets set the film's thinning and inner displacements and each slab's far face, which DFT holds as they are. r²SCAN+rVV10 in our DFT code (PAW, 480 eV, dipole correction) relaxed up to 6 Å on each side of the interface, and the same atoms of each slab alone, for up to three pairs of endings. The values are those of the pair with the highest work of separation less the cost of its two cuts, which is the potential's less what the bare slabs gain in DFT. Band edges are those of the unstrained bulk crystals in HSE06, plus any spin–orbit shift from r²SCAN in VASP, lined up by the atoms' potentials in each slab's middle, and followed to the interface along any field there.", "check_against_measurements": {"summary": "The valence offsets were compared with published measurements on 103 pairs, whatever face was measured, and the conduction offsets on 40, many of them derived from measured gaps. They were 0.91 and 0.93 eV off (root mean square). Half of the valence offsets were within 0.38 eV, but 19 missed by over 1 eV, and the worst by 3.9 eV. Sorted afterwards, those with a face that is said to be made neutral by a partly filled plane, or with a warning of a field, did no better than predicting no change, and those with a gap of over 6 eV were about 1.2 eV off. The work and the dipole are unchecked. About a fifth of the library was added after this comparison: most of its magnets, ordered alloys and semimetals, every crystal of over 24 atoms, and those with Pr, Nd or a noble gas.", "properties": {"valence offset": {"bar": "missed, with a mean error in a change of 0.92 eV, against a bar of 0.35 and 1.76 for predicting no change", "least_change_taken_as_resolved": "0.95 eV"}, "conduction offset": {"bar": "missed, with a mean error in a change of 0.70 eV, against a bar of 0.35 and 1.42 for predicting no change", "least_change_taken_as_resolved": "0.95 eV"}}}, "known_limit": "Our DFT code often warns that a k-mesh, which is shifted off Γ, lacks the crystal's symmetry. For 107 bulk crystals with that warning, the HSE06 gaps were within 0.1 eV of VASP's. Its effect on the slabs is untested.", "warnings": ["Nothing tests how far the two crystals would react in time, or whether this interface could be grown. Other faces, endings or oxygen contents can give very different values."], "substrate": {"formula": "BaCu2Se2", "space_group": "Pnma", "lattice_lengths_A": [9.511, 4.175, 10.752], "face": "(001)", "cells_in_the_ending": 1, "outer_planes_before_relaxing": "Cu, CuSe at 0.8 Å, CuSe at 1.6 Å, Cu at 2.4 Å", "on_the_relaxed_bare_face": "each element's outermost atom lies at a depth of 0.0 Å for Se, 0.2 Å for Cu and 2.8 Å for Ba", "hse06_gap_eV": 1.69, "r2scan_rvv10_gap_without_spin_orbit_coupling_eV": 1.0, "spin_orbit_coupling_included": true, "bare_ionisation_energy_eV": 5.79, "bare_electron_affinity_eV": 4.1}, "film": {"formula": "ZnTe", "space_group": "F-43m", "lattice_lengths_A": [6.085, 6.085, 6.085], "face": "(110)", "cells_in_the_ending": 1, "outer_planes_before_relaxing": "ZnTe, ZnTe at 2.2 Å", "on_the_relaxed_bare_face": "each element's outermost atom lies at a depth of 0.0 Å for Te and 0.7 Å for Zn", "note": "The lattice lengths are the unstrained crystal's, and the bare levels the strained film's.", "hse06_gap_eV": 2.03, "r2scan_rvv10_gap_without_spin_orbit_coupling_eV": 1.83, "spin_orbit_coupling_included": true, "bare_ionisation_energy_eV": 5.38, "bare_electron_affinity_eV": 3.34}, "fit": "3 cells of ZnTe(110) on 2 of BaCu₂Se₂(001), with [1-10] along [010], in 79.4 Å² and 154 atoms; the film is strained by +4.2% and −3.0% in the plane and −1.0% along its normal", "values": {"valence_offset_eV": -0.27, "conduction_offset_eV": 0.08, "work_of_separation_J_per_m2": 0.54, "shortest_distance_across_A": 2.5, "interface_dipole_eV": -0.68, "alignment": "between types I and II, as the two conduction edges are nearly level"}, "standard_errors": {"work_of_separation_J_per_m2": 0.02, "valence_offset_eV": 0.04, "conduction_offset_eV": 0.04, "interface_dipole_eV": 0.36, "shortest_distance_across_A": 0.04}, "definitions": {"valence_offset_eV": "The film's valence edge less the substrate's.", "conduction_offset_eV": "The film's conduction edge less the substrate's.", "work_of_separation_J_per_m2": "The energy to part the interface into two relaxed slabs, with the film still strained.", "shortest_distance_across_A": "The shortest distance between an atom of the substrate and one of the film.", "interface_dipole_eV": "How far joining raises the film's levels against the substrate's, from where a common vacuum level puts them.", "standard_errors": "Rough allowances for tied endings, a field in a slab, charge in r²SCAN's bands or a semimetal's gap on the k-mesh. They aren't statistical, and leave out the method's own error."}, "search": ["the learned potential PET-MAD, with D3's dispersion, relaxed 48 placings of 3 pairs of endings, and has a work of separation of 0.61 J/m² for this one", "BaCu₂Se₂ ends, before relaxing and in one cell of its face, in Cu, CuSe at 0.8 Å, CuSe at 1.6 Å, Cu at 2.4 Å", "ZnTe ends, before relaxing and in one cell of its face, in ZnTe, ZnTe at 2.2 Å"], "other_endings": ["in the same DFT with BaCu₂Se₂ ending in CuSe, Cu at 0.8 Å, BaSe at 1.4 Å, which ranks 0.01 J/m² behind: valence offset −0.34 eV, conduction offset +0.00 eV, dipole +0.04 eV and work of separation 0.50 J/m², with a bare ionisation energy of 4.99 eV for BaCu₂Se₂ and Zn–Se nearest across (its joined cell's furthest atom, of Se, moved 1.20 Å; less sure, for a rearranged joined cell)", "in the same DFT with BaCu₂Se₂ ending in BaSe, BaSe at 1.7 Å, Cu at 2.4 Å, which ranks 0.17 J/m² behind: valence offset −1.11 eV, conduction offset −0.76 eV, dipole +1.03 eV and work of separation 0.38 J/m², with a bare ionisation energy of 3.24 eV for BaCu₂Se₂ and Zn–Se nearest across (its joined cell's furthest atom, of Zn, moved 0.93 Å)", "another pair of endings ties with the first, in this ranking or in the potential's alone, so its values could have come first"], "bonding": "shortest distance across 2.50 Å (Zn–Se, the film's atom first); contacts within 1.17 times their covalent radii and 0.7 Å of both atoms' shortest: Zn–Se 2.5 per nm² at 2.50–2.55 Å, Te–Cu 5.0 per nm² at 2.51–2.85 Å, Zn–Cu 2.5 per nm² at 2.54–2.72 Å", "structure": {"cell_A": [[4.175, 0.0, 0.0], [0.0, 19.021, 0.0], [0.0, 0.0, 60.48]], "symbols": "Se Ba Ba Se Cu Cu Se Se Cu Cu Se Ba Ba Se Cu Cu Se Se Cu Cu Se Ba Ba Se Cu Cu Se Se Cu Cu Se Ba Ba Se Cu Cu Se Se Cu Cu Se Ba Ba Se Cu Cu Se Se Cu Cu Se Ba Ba Se Cu Cu Se Se Cu Cu Se Ba Ba Se Cu Cu Se Se Cu Cu Se Ba Ba Se Cu Cu Se Se Cu Cu Se Ba Ba Se Cu Cu Se Se Cu Cu Se Ba Ba Se Cu Cu Se Se Cu Cu Zn Te Zn Te Zn Te Zn Te Zn Te Zn Te Zn Te Zn Te Zn Te Zn Te Zn Te Zn Te Zn Te Zn Te Zn Te Zn Te Zn Te Zn Te Zn Te Zn Te Zn Te Zn Te Zn Te Zn Te Zn Te Zn Te Zn Te", "substrate_atoms": 100, "positions_from_the_learned_potential_A": [[3.13, 9.41, 7.85], [1.04, 2.26, 8.07], [1.04, 7.34, 9.34], [3.13, 4.64, 9.43], [3.13, 0.48, 10.18], [1.04, 4.06, 10.84], [1.04, 1.54, 11.0], [3.13, 7.98, 11.74], [3.13, 5.47, 11.78], [1.05, 8.92, 12.58], [1.04, 4.96, 13.16], [3.13, 2.3, 13.24], [3.13, 7.05, 14.81], [1.04, 0.21, 14.89], [1.04, 4.23, 15.52], [3.13, 0.74, 16.25], [3.13, 3.24, 16.29], [1.04, 6.27, 17.13], [1.04, 8.77, 17.18], [3.13, 5.28, 17.91], [3.13, 9.3, 18.54], [1.04, 2.46, 18.62], [1.04, 7.21, 20.18], [3.13, 4.55, 20.27], [3.13, 0.52, 20.89], [1.04, 4.02, 21.62], [1.04, 1.51, 21.67], [3.13, 8.0, 22.51], [3.13, 5.49, 22.56], [1.04, 8.99, 23.29], [1.04, 4.96, 23.91], [3.13, 2.3, 24.0], [3.13, 7.05, 25.56], [1.04, 0.21, 25.64], [1.04, 4.23, 26.27], [3.13, 0.74, 27.0], [3.13, 3.24, 27.05], [1.04, 6.27, 27.89], [1.04, 8.77, 27.93], [3.13, 5.28, 28.66], [3.14, 9.32, 29.28], [1.04, 2.45, 29.35], [1.24, 7.17, 30.9], [3.24, 4.51, 30.99], [3.0, 0.56, 31.67], [1.19, 3.9, 32.23], [0.9, 1.5, 32.48], [3.59, 7.49, 33.43], [3.16, 5.16, 33.33], [1.62, 8.98, 33.48], [3.13, 18.92, 7.85], [1.04, 11.77, 8.07], [1.04, 16.85, 9.34], [3.13, 14.15, 9.43], [3.13, 9.99, 10.18], [1.04, 13.57, 10.84], [1.04, 11.05, 11.0], [3.13, 17.5, 11.74], [3.13, 14.98, 11.78], [1.05, 18.43, 12.58], [1.04, 14.47, 13.16], [3.13, 11.81, 13.24], [3.13, 16.56, 14.81], [1.04, 9.72, 14.89], [1.04, 13.74, 15.52], [3.13, 10.25, 16.25], [3.13, 12.75, 16.29], [1.04, 15.78, 17.13], [1.04, 18.28, 17.18], [3.13, 14.79, 17.91], [3.13, 18.82, 18.54], [1.04, 11.97, 18.62], [1.04, 16.73, 20.18], [3.13, 14.06, 20.27], [3.13, 10.03, 20.89], [1.04, 13.53, 21.62], [1.04, 11.02, 21.67], [3.13, 17.51, 22.51], [3.13, 15.01, 22.56], [1.04, 18.5, 23.29], [1.04, 14.47, 23.91], [3.13, 11.81, 24.0], [3.13, 16.56, 25.56], [1.04, 9.72, 25.64], [1.04, 13.74, 26.27], [3.13, 10.25, 27.0], [3.13, 12.75, 27.05], [1.04, 15.78, 27.89], [1.04, 18.28, 27.93], [3.13, 14.79, 28.66], [3.08, 18.87, 29.28], [1.03, 11.93, 29.32], [0.93, 16.89, 30.93], [3.21, 14.11, 31.08], [2.94, 10.28, 31.57], [1.15, 13.42, 32.15], [0.85, 11.01, 32.43], [3.04, 17.69, 33.29], [2.82, 15.3, 33.05], [0.94, 18.54, 34.21], [0.37, 14.58, 51.88], [2.46, 9.52, 52.63], [2.47, 10.93, 50.41], [0.38, 12.54, 50.31], [0.38, 7.79, 48.19], [2.47, 9.4, 48.22], [2.47, 10.95, 46.09], [0.38, 12.55, 46.09], [0.38, 14.12, 43.96], [2.47, 9.38, 43.96], [2.47, 10.95, 41.83], [0.38, 12.55, 41.83], [0.34, 14.32, 39.86], [2.44, 9.22, 39.91], [2.17, 10.92, 38.03], [0.11, 12.43, 38.08], [4.15, 13.81, 36.02], [2.39, 9.78, 35.8], [0.37, 8.24, 51.88], [2.46, 3.18, 52.63], [2.47, 4.59, 50.41], [0.38, 6.2, 50.31], [0.38, 1.45, 48.19], [2.47, 3.06, 48.22], [2.47, 4.61, 46.09], [0.38, 6.21, 46.09], [0.38, 7.78, 43.96], [2.47, 3.04, 43.96], [2.47, 4.61, 41.83], [0.38, 6.21, 41.83], [0.37, 7.69, 39.7], [2.49, 3.01, 39.58], [2.56, 4.71, 37.53], [0.46, 6.28, 37.52], [0.27, 8.22, 35.71], [2.69, 3.49, 35.2], [0.37, 1.9, 51.88], [2.46, 15.86, 52.63], [2.47, 17.27, 50.41], [0.38, 18.88, 50.31], [0.38, 14.13, 48.19], [2.47, 15.74, 48.22], [2.47, 17.29, 46.09], [0.38, 18.89, 46.09], [0.38, 1.44, 43.96], [2.47, 15.72, 43.96], [2.47, 17.29, 41.83], [0.38, 18.89, 41.83], [0.41, 1.38, 39.57], [2.43, 15.9, 39.58], [2.46, 17.26, 37.22], [0.41, 18.9, 36.97], [0.59, 1.94, 34.94], [2.07, 15.12, 35.44]], "relaxed_positions_A": [[3.13, 9.41, 7.85], [1.04, 2.26, 8.07], [1.04, 7.34, 9.34], [3.13, 4.64, 9.43], [3.13, 0.48, 10.18], [1.04, 4.06, 10.84], [1.04, 1.54, 11.0], [3.13, 7.98, 11.74], [3.13, 5.47, 11.78], [1.05, 8.92, 12.58], [1.04, 4.96, 13.16], [3.13, 2.3, 13.24], [3.13, 7.05, 14.81], [1.04, 0.21, 14.89], [1.04, 4.23, 15.52], [3.13, 0.74, 16.25], [3.13, 3.24, 16.29], [1.04, 6.27, 17.13], [1.04, 8.77, 17.18], [3.13, 5.28, 17.91], [3.13, 9.3, 18.54], [1.04, 2.46, 18.62], [1.04, 7.21, 20.18], [3.13, 4.55, 20.27], [3.13, 0.52, 20.89], [1.04, 4.02, 21.62], [1.04, 1.51, 21.67], [3.13, 8.0, 22.51], [3.13, 5.49, 22.56], [1.04, 8.99, 23.29], [1.04, 4.96, 23.91], [3.13, 2.3, 24.0], [3.13, 7.05, 25.56], [1.04, 0.21, 25.64], [1.04, 4.23, 26.27], [3.13, 0.74, 27.0], [3.13, 3.24, 27.05], [1.04, 6.27, 27.89], [1.04, 8.77, 27.93], [3.13, 5.28, 28.66], [3.14, 9.31, 29.28], [1.04, 2.42, 29.36], [1.22, 7.19, 30.9], [3.21, 4.51, 30.99], [3.03, 0.53, 31.69], [1.17, 3.9, 32.24], [0.93, 1.5, 32.45], [3.58, 7.48, 33.44], [3.15, 5.14, 33.34], [1.66, 8.99, 33.46], [3.13, 18.92, 7.85], [1.04, 11.77, 8.07], [1.04, 16.85, 9.34], [3.13, 14.15, 9.43], [3.13, 9.99, 10.18], [1.04, 13.57, 10.84], [1.04, 11.05, 11.0], [3.13, 17.5, 11.74], [3.13, 14.98, 11.78], [1.05, 18.43, 12.58], [1.04, 14.47, 13.16], [3.13, 11.81, 13.24], [3.13, 16.56, 14.81], [1.04, 9.72, 14.89], [1.04, 13.74, 15.52], [3.13, 10.25, 16.25], [3.13, 12.75, 16.29], [1.04, 15.78, 17.13], [1.04, 18.28, 17.18], [3.13, 14.79, 17.91], [3.13, 18.82, 18.54], [1.04, 11.97, 18.62], [1.04, 16.73, 20.18], [3.13, 14.06, 20.27], [3.13, 10.03, 20.89], [1.04, 13.53, 21.62], [1.04, 11.02, 21.67], [3.13, 17.51, 22.51], [3.13, 15.01, 22.56], [1.04, 18.5, 23.29], [1.04, 14.47, 23.91], [3.13, 11.81, 24.0], [3.13, 16.56, 25.56], [1.04, 9.72, 25.64], [1.04, 13.74, 26.27], [3.13, 10.25, 27.0], [3.13, 12.75, 27.05], [1.04, 15.78, 27.89], [1.04, 18.28, 27.93], [3.13, 14.79, 28.66], [3.1, 18.84, 29.28], [1.03, 11.93, 29.34], [0.97, 16.87, 30.95], [3.23, 14.13, 31.08], [2.95, 10.26, 31.6], [1.18, 13.43, 32.21], [0.85, 11.02, 32.43], [3.09, 17.67, 33.33], [2.84, 15.27, 33.09], [0.99, 18.52, 34.23], [0.37, 14.58, 51.9], [2.45, 9.52, 52.65], [2.46, 10.93, 50.43], [0.37, 12.54, 50.33], [0.37, 7.79, 48.21], [2.46, 9.4, 48.24], [2.46, 10.95, 46.11], [0.37, 12.55, 46.11], [0.37, 14.12, 43.98], [2.46, 9.38, 43.98], [2.46, 10.95, 41.85], [0.37, 12.55, 41.85], [0.34, 14.33, 39.86], [2.43, 9.21, 39.94], [2.11, 10.89, 38.05], [0.05, 12.4, 38.13], [4.07, 13.75, 36.04], [2.41, 9.86, 35.77], [0.37, 8.24, 51.9], [2.45, 3.18, 52.65], [2.46, 4.59, 50.43], [0.37, 6.2, 50.33], [0.37, 1.45, 48.21], [2.46, 3.06, 48.24], [2.46, 4.61, 46.11], [0.37, 6.21, 46.11], [0.37, 7.78, 43.98], [2.46, 3.04, 43.98], [2.46, 4.61, 41.85], [0.37, 6.21, 41.85], [0.36, 7.68, 39.69], [2.5, 3.01, 39.6], [2.58, 4.71, 37.53], [0.47, 6.3, 37.5], [0.29, 8.27, 35.7], [2.68, 3.48, 35.2], [0.37, 1.9, 51.9], [2.45, 15.86, 52.65], [2.46, 17.27, 50.43], [0.37, 18.88, 50.33], [0.37, 14.13, 48.21], [2.46, 15.74, 48.24], [2.46, 17.29, 46.11], [0.37, 18.89, 46.11], [0.37, 1.44, 43.98], [2.46, 15.72, 43.98], [2.46, 17.29, 41.85], [0.37, 18.89, 41.85], [0.41, 1.37, 39.56], [2.42, 15.9, 39.59], [2.43, 17.25, 37.17], [0.38, 18.89, 37.0], [0.59, 1.92, 34.89], [1.99, 15.07, 35.44]], "largest_force_eV_per_A": 0.018}, "run_times": ["structure search with the learned potential PET-MAD and D3 (154 atoms): 208 s on 16 vCPUs (Intel Xeon).", "r²SCAN+rVV10 potentials and edges of a bulk crystal in our DFT code, 2 runs (2 to 20 atoms): 4 to 10 s each on 16 vCPUs (AMD EPYC).", "HSE06 band edges of a bulk crystal in our DFT code (20 atoms): 23 s on 60 vCPUs (AMD EPYC).", "HSE06 band edges of a bulk crystal in our DFT code (2 atoms): 26 s on 16 vCPUs (Intel Xeon).", "r²SCAN+rVV10 relaxation of a slab in our DFT code, 7 runs (54 to 154 atoms): 56 to 1,385 s each on 16 vCPUs (AMD EPYC).", "r²SCAN+rVV10 single point of a slab in our DFT code, 7 runs (54 to 154 atoms): 52 to 569 s each on 16 vCPUs (AMD EPYC)."]}